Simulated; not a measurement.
{"series": "Paramagnetic pairs with B on a site of C in 4H-SiC, at the charge +1", "what_changes": "its partner (a small v is a vacancy)", "about": "These values are gathered from the members' own records, and the series may have further members that aren't given here. A pair of members is compared in the methods that have both. The methods disagree on it if two put it in opposite orders, each by more than any stated margin, and it's otherwise too close to tell if one is within that margin. Signs are counted likewise. A percentage is null where the mean size is within the margin. Agreement between methods doesn't show that they're right.", "quantities": [{"quantity": "the principal hyperfine coupling of ¹³C, for the shell and along the axis where it's largest in HSE06, in MHz", "methods_and_checks": ["These are calculated by DFT in VASP, in HSE06, a dielectric-dependent PBE0, r²SCAN and PBEsol, all at HSE06's static structure, with no spin–orbit coupling. Even in the hybrids, a small isotropic part can be off by tens of per cent or more for that reason, as each record's tests on radicals show. Each cell has one k-point. For the same spin density a coupling goes as 1/S. Against measured couplings, HSE06's median error in size was 7% for nuclei other than transition-metal guests' own, which passed our check, and 39% for those, which missed it: d³ and d⁵ ions were too small, and the d⁷ and d⁸ ions of Co, Ni and Cu too large."], "members": [{"member": "Al_Si, S = 1/2", "note": "on the hexagonal site of Si and the quasi-cubic site of C; never the lowest charge; its spin is spread widely. In PBEsol this coupling differs between the one k-point and a mesh by 13% of the larger.", "HSE06": 20.0, "DD-PBE0": 17.2, "r²SCAN": 20.8, "PBEsol": 13.2}, {"member": "As_Si, S = 1/2", "note": "on the quasi-cubic site of C and the quasi-cubic site of Si; its spin is spread widely", "HSE06": 36.4, "DD-PBE0": 32.5, "r²SCAN": 39.7, "PBEsol": 24.4}, {"member": "B_C, S = 1/2", "note": "on the quasi-cubic site of C and the quasi-cubic site of C; its spin is spread widely", "HSE06": 47.1, "DD-PBE0": 40.6, "r²SCAN": 47.0, "PBEsol": 30.2}, {"member": "Cl_C, S = 1/2", "note": "on the hexagonal site of C and the quasi-cubic site of C. In PBEsol this coupling differs between the one k-point and a mesh by 18% of the larger.", "HSE06": 35.1, "DD-PBE0": 34.8, "r²SCAN": 38.7, "PBEsol": 33.6}, {"member": "F_C, S = 1/2", "note": "on the quasi-cubic site of C and the quasi-cubic site of C; never the lowest charge", "HSE06": 14.6, "DD-PBE0": 13.5, "r²SCAN": 18.6, "PBEsol": 10.7}, {"member": "F_i, S = 1/2", "note": "on the quasi-cubic site of C", "HSE06": 47.8, "DD-PBE0": 44.8, "r²SCAN": 53.8, "PBEsol": 38.5}, {"member": "Ge_Si, S = 1", "note": "on the hexagonal site of Si and the quasi-cubic site of C; another state is close; averaged over more symmetry than its spin has in this cell", "HSE06": 16.4, "DD-PBE0": 14.8, "r²SCAN": 18.7, "PBEsol": 11.7}, {"member": "N_C, S = 1/2", "note": "on the hexagonal site of C and the quasi-cubic site of C", "HSE06": 38.1, "DD-PBE0": 35.1, "r²SCAN": 43.8, "PBEsol": 27.8}, {"member": "P_C, S = 1/2", "note": "on the quasi-cubic site of C and the quasi-cubic site of C. In PBEsol this coupling differs between the one k-point and a mesh by 15% of the larger.", "HSE06": 34.7, "DD-PBE0": 31.7, "r²SCAN": 38.2, "PBEsol": 25.7}, {"member": "P_Si, S = 1/2", "note": "on the quasi-cubic site of C and the quasi-cubic site of Si", "HSE06": 38.2, "DD-PBE0": 34.6, "r²SCAN": 42.7, "PBEsol": 26.4}], "agreement": {"margin": 1.0, "all methods": {"on_each_member's_sign": {"agree": 10, "disagree": 0}, "on_each_pair's_order": {"agree": 35, "disagree": 5, "too_close_to_tell": 5}}, "DD-PBE0 against HSE06": {"on_each_member's_sign": {"agree": 10, "disagree": 0}, "on_each_pair's_order": {"agree": 38, "disagree": 1, "too_close_to_tell": 6}, "mean_difference": -2.88, "mean_absolute_difference_as_percent_of_the_mean_size": 8.8, "mean_absolute_difference_in_changes_between_members_as_percent_of_their_mean_size": 14.0}, "r²SCAN against HSE06": {"on_each_member's_sign": {"agree": 10, "disagree": 0}, "on_each_pair's_order": {"agree": 40, "disagree": 0, "too_close_to_tell": 5}, "mean_difference": 3.36, "mean_absolute_difference_as_percent_of_the_mean_size": 10.3, "mean_absolute_difference_in_changes_between_members_as_percent_of_their_mean_size": 16.6}, "PBEsol against HSE06": {"on_each_member's_sign": {"agree": 10, "disagree": 0}, "on_each_pair's_order": {"agree": 35, "disagree": 5, "too_close_to_tell": 5}, "mean_difference": -8.62, "mean_absolute_difference_as_percent_of_the_mean_size": 26.2, "mean_absolute_difference_in_changes_between_members_as_percent_of_their_mean_size": 39.2}}}, {"quantity": "the principal hyperfine coupling of ²⁹Si, for the shell and along the axis where it's largest in HSE06, in MHz", "methods_and_checks": ["These are calculated by DFT in VASP, in HSE06, a dielectric-dependent PBE0, r²SCAN and PBEsol, all at HSE06's static structure, with no spin–orbit coupling. Even in the hybrids, a small isotropic part can be off by tens of per cent or more for that reason, as each record's tests on radicals show. Each cell has one k-point. For the same spin density a coupling goes as 1/S. Against measured couplings, HSE06's median error in size was 7% for nuclei other than transition-metal guests' own, which passed our check, and 39% for those, which missed it: d³ and d⁵ ions were too small, and the d⁷ and d⁸ ions of Co, Ni and Cu too large."], "members": [{"member": "Al_Si, S = 1/2", "note": "on the hexagonal site of Si and the quasi-cubic site of C; never the lowest charge; its spin is spread widely. In PBEsol this coupling differs between the one k-point and a mesh by 17% of the larger.", "HSE06": 21.7, "DD-PBE0": 16.0, "r²SCAN": 11.9, "PBEsol": 6.42}, {"member": "As_Si, S = 1/2", "note": "on the quasi-cubic site of C and the quasi-cubic site of Si; its spin is spread widely", "HSE06": -33.0, "DD-PBE0": -29.4, "r²SCAN": -27.6, "PBEsol": -27.1}, {"member": "B_C, S = 1/2", "note": "on the quasi-cubic site of C and the quasi-cubic site of C; its spin is spread widely. In PBEsol this coupling differs between the one k-point and a mesh by 13% of the larger.", "HSE06": 22.3, "DD-PBE0": 17.6, "r²SCAN": 14.9, "PBEsol": 8.65}, {"member": "Cl_C, S = 1/2", "note": "on the hexagonal site of C and the quasi-cubic site of C", "HSE06": -261.0, "DD-PBE0": -249.0, "r²SCAN": -277.0, "PBEsol": -227.0}, {"member": "F_C, S = 1/2", "note": "on the quasi-cubic site of C and the quasi-cubic site of C; never the lowest charge", "HSE06": -257.0, "DD-PBE0": -241.0, "r²SCAN": -305.0, "PBEsol": -206.0}, {"member": "F_i, S = 1/2", "note": "on the quasi-cubic site of C. In PBEsol this coupling differs between the one k-point and a mesh by 13% of the larger.", "HSE06": -91.9, "DD-PBE0": -85.7, "r²SCAN": -95.4, "PBEsol": -78.3}, {"member": "Ge_Si, S = 1", "note": "on the hexagonal site of Si and the quasi-cubic site of C; another state is close; averaged over more symmetry than its spin has in this cell", "HSE06": 18.4, "DD-PBE0": 16.0, "r²SCAN": 17.8, "PBEsol": 11.3}, {"member": "N_C, S = 1/2", "note": "on the hexagonal site of C and the quasi-cubic site of C. In PBEsol this coupling differs between the one k-point and a mesh by 11% of the larger.", "HSE06": -67.8, "DD-PBE0": -61.4, "r²SCAN": -60.8, "PBEsol": -54.0}, {"member": "P_C, S = 1/2", "note": "on the quasi-cubic site of C and the quasi-cubic site of C", "HSE06": -85.1, "DD-PBE0": -77.0, "r²SCAN": -76.7}, {"member": "P_Si, S = 1/2", "note": "on the quasi-cubic site of C and the quasi-cubic site of Si", "HSE06": -35.8, "DD-PBE0": -31.9, "r²SCAN": -29.8, "PBEsol": -28.7}]}]}